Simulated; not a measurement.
{"material": "P2₁/c Pb₂O₃(100) on Fm-3m PbTe(110)", "family": "junctions of semiconductors and insulators", "design": {"substrate": "PbTe", "film": "Pb2O3", "fit": 1}, "method": "One abrupt interface between two stoichiometric slabs in vacuum, at 0 K, with the film strained to the substrate. Indices are on the axes of each space group's standard setting. Each crystal was relaxed beforehand in r²SCAN+rVV10 in VASP. The learned potential PET-MAD ranked its faces and endings, and with D3 chose the arrangement, and but for magnetic metals and some other magnets set the film's thinning and inner displacements and each slab's far face, which DFT holds as they are. r²SCAN+rVV10 in our DFT code (PAW, 480 eV, dipole correction) relaxed up to 6 Å on each side of the interface, and the same atoms of each slab alone, for up to three pairs of endings. The values are those of the pair with the highest work of separation less the cost of its two cuts, which is the potential's less what the bare slabs gain in DFT. Band edges are those of the unstrained bulk crystals in HSE06, plus any spin–orbit shift, lined up by the atoms' potentials in each slab's middle, and followed to the interface along any field there. The spin–orbit shifts of PbTe and Pb₂O₃ are HSE06's own, on that build. They're how far the whole zone's edges move, against the mean potential, when the coupling is turned on.", "check_against_measurements": {"summary": "The valence offsets were compared with published measurements on 103 pairs, whatever face was measured, and the conduction offsets on 40, many of them derived from measured gaps. They were 0.91 and 0.93 eV off (root mean square). Half of the valence offsets were within 0.38 eV, but 19 missed by over 1 eV, and the worst by 3.9 eV. Sorted afterwards, those with a face that is said to be made neutral by a partly filled plane, or with a warning of a field, did no better than predicting no change, and those with a gap of over 6 eV were about 1.2 eV off. The work and the dipole are unchecked. About a fifth of the library was added after this comparison: most of its magnets, ordered alloys and semimetals, every crystal of over 24 atoms, and those with Pr, Nd or a noble gas.", "properties": {"valence offset": {"bar": "missed, with a mean error in a change of 0.92 eV, against a bar of 0.35 and 1.76 for predicting no change", "least_change_taken_as_resolved": "0.95 eV"}, "conduction offset": {"bar": "missed, with a mean error in a change of 0.70 eV, against a bar of 0.35 and 1.42 for predicting no change", "least_change_taken_as_resolved": "0.95 eV"}}}, "known_limit": "Our DFT code often warns that a k-mesh, which is shifted off Γ, lacks the crystal's symmetry. For 107 bulk crystals with that warning, the HSE06 gaps were within 0.1 eV of VASP's. Its effect on the slabs is untested.", "warnings": ["Nothing tests how far the two crystals would react in time, or whether this interface could be grown. Other faces, endings or oxygen contents can give very different values."], "caution": "Some of these results are doubtful; see the notes after them.", "substrate": {"formula": "PbTe", "space_group": "Fm-3m", "lattice_lengths_A": [6.508, 6.508, 6.508], "face": "(110)", "cells_in_the_ending": 1, "outer_planes_before_relaxing": "PbTe, PbTe at 2.3 Å", "on_the_relaxed_bare_face": "each element's outermost atom lies at a depth of 0.0 Å for Te and 0.2 Å for Pb", "hse06_gap_eV": 0.2, "r2scan_rvv10_gap_without_spin_orbit_coupling_eV": 1.03, "spin_orbit_coupling_included": true, "bare_ionisation_energy_eV": 4.74, "bare_electron_affinity_eV": 4.54}, "film": {"formula": "Pb2O3", "space_group": "P2_1/c", "lattice_lengths_A": [7.562, 5.659, 7.824], "face": "(100)", "cells_in_the_ending": 1, "outer_planes_before_relaxing": "Pb₂O₂, O₂ at 1.4 Å, Pb₂O₂ at 2.2 Å", "on_the_relaxed_bare_face": "each element's outermost atom lies at a depth of 0.0 Å for Pb and 0.1 Å for O", "note": "The lattice lengths are the unstrained crystal's, and the bare levels the strained film's.", "hse06_gap_eV": 1.97, "r2scan_rvv10_gap_without_spin_orbit_coupling_eV": 1.41, "spin_orbit_coupling_included": true, "bare_ionisation_energy_eV": 6.09, "bare_electron_affinity_eV": 4.11}, "fit": "2 cells of Pb₂O₃(100) on 3 of PbTe(110), with [001] along [1-1-2], in 89.8 Å² and 220 atoms; the film is strained by +1.9% and −0.4% in the plane and −0.6% along its normal", "values": {"valence_offset_eV": -1.98, "conduction_offset_eV": -0.21, "work_of_separation_J_per_m2": 0.44, "shortest_distance_across_A": 2.32, "interface_dipole_eV": -0.64, "alignment": "a broken gap (type III), with the lower conduction edge in Pb₂O₃ and the higher valence edge in PbTe"}, "standard_errors": {"valence_offset_eV": 0.2, "conduction_offset_eV": 0.2, "interface_dipole_eV": 0.2}, "definitions": {"valence_offset_eV": "The film's valence edge less the substrate's.", "conduction_offset_eV": "The film's conduction edge less the substrate's.", "work_of_separation_J_per_m2": "The energy to part the interface into two relaxed slabs, with the film still strained.", "shortest_distance_across_A": "The shortest distance between an atom of the substrate and one of the film.", "interface_dipole_eV": "How far joining raises the film's levels against the substrate's, from where a common vacuum level puts them.", "standard_errors": "Rough allowances for tied endings, a field in a slab, charge in r²SCAN's bands or a semimetal's gap on the k-mesh. They aren't statistical, and leave out the method's own error."}, "search": ["the learned potential PET-MAD, with D3's dispersion, relaxed 32 placings, and has a work of separation of 0.70 J/m² for this one", "PbTe ends, before relaxing and in one cell of its face, in PbTe, PbTe at 2.3 Å", "Pb₂O₃ ends, before relaxing and in one cell of its face, in Pb₂O₂, O₂ at 1.4 Å, Pb₂O₂ at 2.2 Å"], "other_endings": [], "bonding": "shortest distance across 2.32 Å (O–Pb, the film's atom first); contacts within 1.17 times their covalent radii and 0.7 Å of both atoms' shortest: O–Pb 3.3 per nm² at 2.32–2.39 Å, Pb–Te 2.2 per nm² at 3.24 Å", "structure": {"cell_A": [[4.602, 6.508, 0.0], [-9.203, 6.508, 0.0], [0.0, 0.0, 64.0]], "symbols": "Pb Te Pb Te Pb Te Pb Te Pb Te Pb Te Pb Te Pb Te Pb Te Pb Te Pb Te Pb Te Pb Te Pb Te Pb Te Pb Te Pb Te Pb Te Pb Te Pb Te Pb Te Pb Te Pb Te Pb Te Pb Te Pb Te Pb Te Pb Te Pb Te Pb Te Pb Pb O O O O Pb Pb O O O O Pb Pb O O O O Pb Pb Pb Pb O O O O Pb Pb O O O O Pb Pb O O O O Pb Pb Pb Pb O O O O Pb Pb O O O O Pb Pb O O O O Pb Pb Pb Pb O O O O Pb Pb O O O O Pb Pb O O O O Pb Pb Pb Pb O O O O Pb Pb O O O O Pb Pb O O O O Pb Pb Pb Pb O O O O Pb Pb O O O O Pb Pb O O O O Pb Pb Pb Pb O O O O Pb Pb O O O O Pb Pb O O O O Pb Pb Pb Pb O O O O Pb Pb O O O O Pb Pb O O O O Pb Pb", "substrate_atoms": 60, "positions_from_the_learned_potential_A": [[-2.3, 9.92, 7.44], [-6.9, 6.44, 7.26], [-4.6, 6.51, 9.37], [-4.6, 9.74, 9.49], [-2.3, 9.76, 11.91], [-6.9, 6.51, 11.91], [-4.6, 13.02, 14.21], [-4.6, 9.76, 14.21], [-2.3, 9.76, 16.51], [-2.3, 6.51, 16.51], [-4.6, 6.51, 18.81], [-4.6, 9.76, 18.81], [-2.3, 9.76, 21.11], [-6.9, 6.51, 21.11], [-4.6, 6.51, 23.41], [-4.6, 9.76, 23.41], [-2.28, 9.87, 26.02], [-2.29, 6.54, 25.68], [-4.04, 7.29, 29.28], [-4.78, 9.92, 27.96], [2.3, 3.42, 7.44], [2.3, 6.44, 7.26], [-4.6, 13.01, 9.37], [-0.0, 3.23, 9.49], [-6.9, 9.76, 11.91], [2.3, 6.51, 11.91], [0.0, 6.51, 14.21], [0.0, 3.25, 14.21], [-6.9, 9.76, 16.51], [-6.9, 6.51, 16.51], [0.0, 0.0, 18.81], [-0.0, 3.25, 18.81], [-6.9, 9.76, 21.11], [2.3, 6.51, 21.11], [0.0, 0.0, 23.41], [0.0, 3.25, 23.41], [-6.88, 9.61, 25.76], [-6.88, 6.49, 25.56], [2.58, 7.77, 29.32], [0.05, 3.19, 27.84], [-2.3, 3.42, 7.44], [-2.3, 6.44, 7.26], [-0.0, 6.51, 9.37], [-0.0, 9.74, 9.49], [-2.3, 3.25, 11.91], [-2.3, 6.51, 11.91], [-4.6, 6.51, 14.21], [-0.0, 9.76, 14.21], [-2.3, 3.25, 16.51], [2.3, 6.51, 16.51], [-0.0, 6.51, 18.81], [-4.6, 3.25, 18.81], [-2.3, 3.25, 21.11], [-2.3, 6.51, 21.11], [-0.0, 6.51, 23.41], [-0.0, 9.76, 23.41], [-2.33, 3.26, 25.79], [2.23, 6.49, 25.69], [-0.06, 6.25, 27.67], [-4.41, 3.36, 28.06], [-4.14, 7.72, 56.74], [-1.78, 10.93, 56.73], [-2.01, 7.31, 56.64], [-2.88, 3.04, 56.63], [-3.59, 9.9, 55.55], [-4.52, 5.67, 55.55], [-3.32, 3.91, 54.84], [-1.05, 7.19, 54.85], [-0.8, 9.47, 54.7], [-1.25, 4.91, 54.69], [-2.91, 7.64, 53.64], [-6.88, 5.57, 53.62], [-4.88, 6.56, 53.54], [-2.63, 9.85, 53.54], [-0.06, 7.1, 52.91], [-3.74, 4.81, 52.91], [-1.84, 9.75, 51.59], [-5.22, 7.29, 51.59], [0.32, 9.0, 51.44], [-2.07, 5.8, 51.45], [-5.68, 5.56, 49.95], [-3.3, 8.75, 49.94], [-3.52, 4.8, 49.81], [-0.15, 7.27, 49.8], [-5.36, 7.53, 48.58], [-1.54, 9.73, 48.58], [-0.51, 7.95, 47.83], [-2.78, 4.66, 47.83], [-2.49, 6.89, 47.7], [-3.11, 2.46, 47.69], [-4.63, 5.2, 46.78], [-4.0, 9.63, 46.79], [-1.99, 10.65, 46.64], [-4.33, 7.43, 46.65], [-1.74, 4.56, 45.9], [-0.97, 8.87, 45.9], [-3.58, 7.28, 44.67], [-2.36, 11.33, 44.67], [-1.42, 6.53, 44.53], [-3.81, 3.34, 44.53], [-2.82, 9.61, 43.03], [-5.04, 6.29, 43.02], [-0.66, 8.85, 42.89], [-1.89, 4.81, 42.89], [-7.11, 5.07, 41.66], [-3.28, 7.27, 41.66], [-2.26, 5.49, 40.92], [0.08, 8.71, 40.91], [-4.23, 4.43, 40.78], [-0.25, 6.51, 40.77], [-1.76, 9.24, 39.86], [-5.74, 7.17, 39.87], [-3.74, 8.19, 39.73], [-6.07, 4.96, 39.73], [1.12, 8.61, 38.98], [-2.71, 6.41, 38.98], [-5.32, 4.82, 37.76], [-4.1, 8.87, 37.76], [-3.17, 4.07, 37.61], [-0.95, 7.39, 37.61], [-4.56, 7.15, 36.12], [-2.18, 10.33, 36.11], [-2.4, 6.39, 35.97], [0.97, 8.85, 35.97], [-4.24, 9.1, 34.64], [-5.12, 4.77, 34.61], [-4.01, 3.02, 34.01], [-1.65, 6.22, 33.99], [-1.29, 8.4, 33.46], [-2.07, 4.05, 33.61], [-3.52, 6.7, 32.91], [-2.91, 11.19, 32.76], [-5.51, 5.73, 32.66], [-3.33, 8.93, 32.71], [-0.69, 5.99, 31.97], [-4.46, 3.92, 31.94], [-2.7, 8.56, 30.72], [-5.72, 6.77, 30.78], [-0.47, 8.3, 30.97], [-2.5, 4.81, 30.88], [0.46, 4.46, 56.74], [2.82, 7.68, 56.73], [2.59, 4.06, 56.64], [-7.48, 6.3, 56.63], [1.02, 6.65, 55.55], [0.08, 2.42, 55.55], [-7.92, 7.17, 54.84], [-5.65, 10.44, 54.85], [3.8, 6.21, 54.7], [-5.86, 8.16, 54.69], [1.7, 4.38, 53.64], [-2.28, 2.31, 53.62], [-0.28, 3.31, 53.54], [1.97, 6.6, 53.54], [-4.66, 10.35, 52.91], [0.86, 1.56, 52.91], [2.76, 6.49, 51.59], [-0.62, 4.03, 51.59], [-4.29, 12.25, 51.44], [-6.67, 9.06, 51.45], [-1.08, 2.31, 49.95], [1.3, 5.5, 49.94], [1.08, 1.55, 49.81], [-4.75, 10.52, 49.8], [-0.76, 4.28, 48.58], [3.06, 6.48, 48.58], [-5.12, 11.2, 47.83], [-7.38, 7.92, 47.83], [2.12, 3.64, 47.7], [-7.71, 5.71, 47.69], [-0.02, 1.94, 46.78], [0.6, 6.38, 46.79], [2.61, 7.4, 46.64], [0.27, 4.17, 46.65], [-6.34, 7.82, 45.9], [3.63, 5.61, 45.9], [1.02, 4.03, 44.67], [2.24, 8.08, 44.67], [-6.03, 9.79, 44.53], [-8.41, 6.59, 44.53], [1.78, 6.36, 43.03], [-0.44, 3.03, 43.02], [3.94, 5.6, 42.89], [-6.49, 8.06, 42.89], [-2.5, 1.81, 41.66], [1.32, 4.02, 41.66], [-6.86, 8.74, 40.92], [-4.52, 11.96, 40.91], [0.37, 1.18, 40.78], [-4.85, 9.76, 40.77], [2.84, 5.99, 39.86], [-1.14, 3.92, 39.87], [0.87, 4.94, 39.73], [-1.47, 1.71, 39.73], [-3.48, 11.86, 38.98], [1.89, 3.15, 38.98], [-0.72, 1.57, 37.76], [0.5, 5.62, 37.76], [-7.77, 7.33, 37.61], [-5.55, 10.64, 37.61], [0.04, 3.89, 36.12], [2.42, 7.08, 36.11], [2.2, 3.13, 35.97], [-3.63, 12.11, 35.97], [0.36, 5.76, 34.63], [-0.39, 1.53, 34.72], [-8.54, 6.25, 34.0], [-6.29, 9.54, 34.01], [3.27, 5.23, 33.77], [-6.58, 7.31, 33.79], [1.11, 3.45, 32.76], [1.68, 7.92, 33.02], [-0.9, 2.36, 32.82], [1.38, 5.73, 32.68], [-5.34, 9.54, 31.97], [0.31, 0.71, 32.0], [2.36, 5.87, 30.81], [-1.49, 2.83, 30.84], [-4.69, 11.57, 30.83], [-7.2, 8.55, 30.79]], "relaxed_positions_A": [[-2.3, 9.92, 7.44], [-6.9, 6.44, 7.26], [-4.6, 6.51, 9.37], [-4.6, 9.74, 9.49], [-2.3, 9.76, 11.91], [-6.9, 6.51, 11.91], [-4.6, 13.02, 14.21], [-4.6, 9.76, 14.21], [-2.3, 9.76, 16.51], [-2.3, 6.51, 16.51], [-4.6, 6.51, 18.81], [-4.6, 9.76, 18.81], [-2.3, 9.76, 21.11], [-6.9, 6.51, 21.11], [-4.6, 6.51, 23.41], [-4.6, 9.76, 23.41], [-2.35, 9.85, 25.82], [-2.33, 6.55, 25.72], [-4.03, 7.34, 29.2], [-4.83, 9.91, 27.94], [2.3, 3.42, 7.44], [2.3, 6.44, 7.26], [-4.6, 13.01, 9.37], [-0.0, 3.23, 9.49], [-6.9, 9.76, 11.91], [2.3, 6.51, 11.91], [0.0, 6.51, 14.21], [0.0, 3.25, 14.21], [-6.9, 9.76, 16.51], [-6.9, 6.51, 16.51], [0.0, 0.0, 18.81], [0.0, 3.25, 18.81], [-6.9, 9.76, 21.11], [2.3, 6.51, 21.11], [0.0, 0.0, 23.41], [0.0, 3.25, 23.41], [-6.91, 9.56, 25.67], [-6.88, 6.47, 25.62], [2.63, 7.88, 29.1], [0.07, 3.24, 27.84], [-2.3, 3.42, 7.44], [-2.3, 6.44, 7.26], [-0.0, 6.51, 9.37], [-0.0, 9.74, 9.49], [-2.3, 3.25, 11.91], [-2.3, 6.51, 11.91], [-4.6, 6.51, 14.21], [0.0, 9.76, 14.21], [-2.3, 3.25, 16.51], [2.3, 6.51, 16.51], [0.0, 6.51, 18.81], [-4.6, 3.25, 18.81], [-2.3, 3.25, 21.11], [-2.3, 6.51, 21.11], [0.0, 6.51, 23.41], [0.0, 9.76, 23.41], [-2.3, 3.25, 25.68], [2.24, 6.49, 25.78], [-0.1, 6.3, 27.67], [-4.33, 3.33, 28.1], [-4.15, 7.7, 56.66], [-1.79, 10.92, 56.65], [-2.02, 7.29, 56.56], [-2.89, 3.03, 56.55], [-3.59, 9.88, 55.47], [-4.53, 5.66, 55.47], [-3.33, 3.9, 54.76], [-1.05, 7.17, 54.77], [-0.81, 9.45, 54.62], [-1.26, 4.89, 54.61], [-2.91, 7.62, 53.56], [-6.89, 5.55, 53.54], [-4.89, 6.55, 53.46], [-2.64, 9.84, 53.46], [-0.06, 7.08, 52.83], [-3.75, 4.8, 52.83], [-1.85, 9.73, 51.51], [-5.23, 7.27, 51.51], [0.31, 8.98, 51.36], [-2.07, 5.79, 51.37], [-5.69, 5.55, 49.87], [-3.31, 8.73, 49.86], [-3.53, 4.79, 49.73], [-0.15, 7.25, 49.72], [-5.37, 7.51, 48.5], [-1.54, 9.72, 48.5], [-0.52, 7.93, 47.75], [-2.78, 4.65, 47.75], [-2.49, 6.88, 47.62], [-3.12, 2.44, 47.61], [-4.63, 5.18, 46.7], [-4.0, 9.61, 46.71], [-2.0, 10.64, 46.56], [-4.33, 7.41, 46.57], [-1.75, 4.55, 45.82], [-0.97, 8.85, 45.82], [-3.59, 7.27, 44.59], [-2.37, 11.31, 44.59], [-1.43, 6.52, 44.45], [-3.82, 3.32, 44.45], [-2.83, 9.59, 42.95], [-5.05, 6.27, 42.94], [-0.67, 8.83, 42.81], [-1.89, 4.79, 42.81], [-7.11, 5.05, 41.58], [-3.29, 7.25, 41.58], [-2.26, 5.47, 40.84], [0.08, 8.69, 40.83], [-4.23, 4.42, 40.7], [-0.25, 6.49, 40.69], [-1.77, 9.23, 39.78], [-5.74, 7.15, 39.79], [-3.74, 8.17, 39.65], [-6.08, 4.95, 39.65], [1.11, 8.59, 38.9], [-2.71, 6.39, 38.9], [-5.33, 4.8, 37.68], [-4.11, 8.85, 37.68], [-3.17, 4.06, 37.53], [-0.95, 7.37, 37.53], [-4.57, 7.13, 36.04], [-2.18, 10.32, 36.03], [-2.41, 6.37, 35.89], [0.97, 8.83, 35.89], [-4.23, 9.09, 34.62], [-5.12, 4.77, 34.59], [-4.01, 3.03, 33.94], [-1.65, 6.2, 33.91], [-1.29, 8.4, 33.49], [-2.03, 4.01, 33.73], [-3.54, 6.73, 32.92], [-2.88, 11.18, 32.76], [-5.5, 5.75, 32.6], [-3.3, 8.94, 32.67], [-0.71, 5.95, 31.95], [-4.4, 3.93, 31.91], [-2.65, 8.59, 30.69], [-5.71, 6.81, 30.75], [-0.44, 8.31, 30.87], [-2.5, 4.81, 30.7], [0.45, 4.45, 56.66], [2.81, 7.66, 56.65], [2.59, 4.04, 56.56], [-7.49, 6.28, 56.55], [1.01, 6.63, 55.47], [0.07, 2.4, 55.47], [-7.93, 7.15, 54.76], [-5.65, 10.43, 54.77], [3.79, 6.2, 54.62], [-5.86, 8.14, 54.61], [1.69, 4.36, 53.56], [-2.28, 2.3, 53.54], [-0.28, 3.29, 53.46], [1.97, 6.58, 53.46], [-4.66, 10.33, 52.83], [0.85, 1.54, 52.83], [2.75, 6.47, 51.51], [-0.63, 4.01, 51.51], [-4.29, 12.23, 51.36], [-6.68, 9.04, 51.37], [-1.08, 2.29, 49.87], [1.3, 5.48, 49.86], [1.07, 1.53, 49.73], [-4.75, 10.5, 49.72], [-0.77, 4.26, 48.5], [3.06, 6.46, 48.5], [-5.12, 11.18, 47.75], [-7.38, 7.9, 47.75], [2.11, 3.62, 47.62], [-7.72, 5.7, 47.61], [-0.03, 1.93, 46.7], [0.6, 6.36, 46.71], [2.6, 7.38, 46.56], [0.27, 4.16, 46.57], [-6.35, 7.8, 45.82], [3.63, 5.6, 45.82], [1.01, 4.01, 44.59], [2.23, 8.06, 44.59], [-6.03, 9.77, 44.45], [-8.42, 6.58, 44.45], [1.78, 6.34, 42.95], [-0.44, 3.02, 42.94], [3.93, 5.58, 42.81], [-6.5, 8.04, 42.81], [-2.51, 1.8, 41.58], [1.32, 4.0, 41.58], [-6.86, 8.72, 40.84], [-4.52, 11.95, 40.83], [0.37, 1.16, 40.7], [-4.86, 9.74, 40.69], [2.83, 5.97, 39.78], [-1.14, 3.9, 39.79], [0.86, 4.92, 39.65], [-1.47, 1.69, 39.65], [-3.49, 11.85, 38.9], [1.89, 3.13, 38.9], [-0.73, 1.55, 37.68], [0.49, 5.6, 37.68], [-7.77, 7.31, 37.53], [-5.56, 10.62, 37.53], [0.04, 3.88, 36.04], [2.42, 7.06, 36.03], [2.19, 3.12, 35.89], [-3.63, 12.09, 35.89], [0.38, 5.74, 34.6], [-0.39, 1.52, 34.7], [-8.55, 6.25, 33.93], [-6.27, 9.53, 33.94], [3.26, 5.22, 33.79], [-6.57, 7.3, 33.78], [1.11, 3.44, 32.74], [1.71, 7.89, 33.04], [-0.9, 2.37, 32.78], [1.39, 5.71, 32.63], [-5.32, 9.54, 31.93], [0.3, 0.71, 31.98], [2.34, 5.79, 30.79], [-1.53, 2.86, 30.83], [-4.73, 11.57, 30.72], [-7.19, 8.57, 30.71]], "largest_force_eV_per_A": 0.075}, "notes_on_the_results": {"warnings": ["Spin–orbit coupling may close or invert PbTe's gap, so its edges may be out by a few tenths of an eV.", "In r²SCAN's narrower gaps the two crystals' bands overlap, so charge that passes between them may make the offsets too small.", "The joined cell has rearranged, moving an atom of Pb in PbTe by 2.6 Å, and another search could end elsewhere.", "The comparison with measurements had no search of the whole zone, and took every spin–orbit shift from r²SCAN, so it doesn't test how the edges of PbTe and Pb₂O₃ are found here."]}, "run_times": ["structure search with the learned potential PET-MAD and D3 (220 atoms): 517 s on 16 vCPUs (AMD EPYC).", "r²SCAN+rVV10 potentials and edges of a bulk crystal in our DFT code, 2 runs (2 to 20 atoms): 8 to 25 s each on 16 vCPUs (Intel Xeon).", "HSE06 band edges of a bulk crystal in our DFT code (2 atoms): 7 s on 16 vCPUs (AMD EPYC).", "HSE06 band edges of a bulk crystal in our DFT code (20 atoms): 13 s on 60 vCPUs (AMD EPYC).", "r²SCAN+rVV10 relaxation of a slab in our DFT code, 3 runs (60 to 220 atoms): 65 to 689 s each on 16 vCPUs (Intel Xeon).", "r²SCAN+rVV10 single point of a slab in our DFT code (220 atoms): 218 s on 60 vCPUs (Intel Xeon).", "r²SCAN+rVV10 single point of a slab in our DFT code, 2 runs (60 to 160 atoms): 93 to 274 s each on 16 vCPUs (Intel Xeon).", "HSE06 band edges of PbTe, at listed points and over the zone, in our DFT code (2 atoms): 8 s on 16 vCPUs (AMD EPYC).", "HSE06 band edges of PbTe over the zone, without and with spin–orbit coupling, each started from r²SCAN, in our DFT code (2 atoms): 23 s on 16 vCPUs (Intel Xeon).", "HSE06 band edges of Pb₂O₃, at listed points and over the zone, in our DFT code (20 atoms): 16 s on 16 vCPUs (AMD EPYC).", "HSE06 band edges of Pb₂O₃ over the zone, without and with spin–orbit coupling, each started from r²SCAN, in our DFT code (20 atoms): 426 s on 16 vCPUs (Intel Xeon)."]}